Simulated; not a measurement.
{"property": "nucleation of a metal on a surface: a small cluster, flat against heaped", "metal": "Al", "atoms": 4, "substrate": "Pt(111)", "series": ["Al clusters on Pt(111), by the number of atoms", "Clusters of 4 atoms on Pt(111), by the metal", "Clusters of 4 Al atoms, by the substrate"], "slab": "The slab was cut from the bulk crystal, and its lowest 32 atoms are held. Its cell has 64 atoms.", "method": "Plane-wave PAW DFT, with a dipole correction, a 3×3 k-mesh and 0.15 eV of Gaussian smearing, from which the energies are extrapolated to none. r²SCAN+rVV10 (cutoff 570 eV) chose the structures. RPBE (420 eV) and PBEsol (420 eV) relaxed those again wherever they give a value, with no wider search. Each of these has its own lattice constant. In the DFT code each final energy had a search for lower electronic states with collinear spins, which doesn't try every magnetic order. There is no spin–orbit, zero-point or thermal term, and no vibrations were calculated. The free atom is in each method's lowest state, which needn't be the real atom's.", "search": "The learned potentials PET-MAD-S v1.6.0 and PET-OMat-S v1.0.0 (with D3) relaxed 200 random, grown and altered starts, and any that split or came within 4.3 Å of its periodic image was dropped. r²SCAN+rVV10 at 450 eV on a 2×2 k-mesh shifted off Γ began to relax 14 of their low structures, and went on with 7, of which 5 had the full settings. A potential also chose some of the relaxations' steps, but every structure here ends on DFT's own forces (at most 0.06 eV/Å, or 0.08 in the other relaxed methods).", "definitions": "A cluster is heaped if an atom sits on top of others, or stands over 1.2 Å above one and clearly further from the slab, so an upright one counts. Any other is called flat, and can be tilted, puckered or even three-dimensional. Either may be a saddle. One under which a bond of the slab has parted counts apart, as reacted. Reactions, alloying and defects weren't searched for. But for their difference, the energies are of the lower of flat and heaped, and a positive binding is a gain.", "known_errors": "This method missed our own marks against measurements. In r²SCAN+rVV10, dimers' binding on metals had a median error of 47% (0.09 eV; always guessing the measured median gives 34%), too strong in 6 of 14, with the right sign in 10 of 11 changes over 0.1 eV. Lone atoms' binding, nearly all on metals, had a median error of 26% (0.53 eV; always guessing the measured median gives 15%), too strong in 21 of 26, with the right sign in 48 of 62 changes over 0.1 eV. Whether the flat cluster of six is the lower gave the observed wetting in 50 of 59 pairs, and wrongly said 'wets' in 9 and 'does not wet' in 0, while guessing that metals alone are wetted gets 50. No nitride, silica or passivated face was among these. A search of twice the effort from another seed, on 25 random pairs of this sort, ended over 0.1 eV lower for 8 of 129 structures and as much higher for 1 (by at most 1.2 eV, or 11% of that one's binding against free atoms). It found 6 forms that the first hadn't, and missed 3. With a denser mesh (and a metal one layer thicker) or a wider sheet, the binding per atom of 12 clusters of four against free atoms moved by at most 0.09 eV (2%). Heaped less flat moved by at most 0.11 eV (10% of its mean size), but for one case whose new search missed the lowest heap, by 2.0 eV.", "doubts": ["Some of these results are doubtful; see the notes after them."], "energies_eV": {"heaped less flat, for the whole cluster (positive if flat is lower)": {"r²SCAN+rVV10": 1.75, "RPBE": 1.32, "PBEsol": 1.64}, "binding per atom, against lone adatoms": {"r²SCAN+rVV10": -0.12, "RPBE": -0.1, "PBEsol": -0.09}, "binding of the last atom, against a lone adatom": {"r²SCAN+rVV10": -0.2, "RPBE": -0.17, "PBEsol": -0.17}, "energy per atom over the bulk metal": {"r²SCAN+rVV10": -1.42, "RPBE": -1.17, "PBEsol": -1.28}, "binding per atom, against free atoms": {"r²SCAN+rVV10": 5.16, "RPBE": 4.33, "PBEsol": 5.09}, "binding against two clusters, of 2 and 2 atoms": {"r²SCAN+rVV10": -0.22, "RPBE": -0.17, "PBEsol": -0.17}}, "agreement_on_the_sign": {"heaped less flat, for the whole cluster (positive if flat is lower)": "all 3 methods agree", "binding per atom, against lone adatoms": "all 3 methods agree"}, "reacted_over_the_lowest_intact_in_r²SCAN+rVV10_eV": -0.32, "structures_in_r²SCAN+rVV10": {"surface_cell_ang": [[11.1, 0.0], [5.55, 9.62]], "flat": {"shape": "planar", "raised_atoms": 0, "distances_between_neighbours_ang": [2.8, 2.82, 2.82, 2.84], "each_atom's_nearest_in_the_slab_ang": ["Pt 2.40, Pt 2.42, Pt 2.47", "Pt 2.47, Pt 2.48, Pt 2.48", "Pt 2.39, Pt 2.46, Pt 2.46", "Pt 2.40, Pt 2.46, Pt 2.46"], "heights_over_the_clean_slab's_highest_atom_but_H_ang": [1.88, 1.94, 1.89, 1.9], "largest_move_of_a_slab_atom_but_H_ang": 0.15, "bader_charge_e": 5.69, "atoms'_Hirshfeld_moments_muB": [0.0, 0.0, 0.0, 0.0], "moment_of_the_cell_muB": 0.0, "work_function_eV": 4.63, "binding_within_the_cluster_lifted_off_and_frozen_eV": 5.47, "binding_of_that_frozen_cluster_to_the_slab_eV": 15.17, "distance_to_its_periodic_image_ang": 5.5, "atoms_from_its_middle_ang": ["Al 2.08 2.45 -0.02", "Al 0.71 0.01 0.03", "Al -2.11 0.00 -0.01", "Al -0.68 -2.45 0.00"], "nearest_slab_atoms_ang": ["Pt -3.51 0.81 -1.78", "Pt 3.54 3.20 -1.77", "Pt -0.66 -4.08 -1.76", "Pt 0.66 3.24 -1.81", "Pt 0.80 -1.67 -1.80", "Pt -2.14 -1.67 -1.82", "Pt -0.69 0.86 -1.83", "Pt 2.16 0.75 -1.81"]}, "heaped": {"shape": "three-dimensional", "raised_atoms": 1, "distances_between_neighbours_ang": [2.6, 2.6, 2.6, 3.18, 3.18, 3.18], "each_atom's_nearest_in_the_slab_ang": ["Pt 2.36, Pt 2.51, Pt 2.51", "Pt 3.99", "Pt 2.36, Pt 2.51, Pt 2.51", "Pt 2.36, Pt 2.51, Pt 2.51"], "heights_over_the_clean_slab's_highest_atom_but_H_ang": [1.93, 3.77, 1.93, 1.93], "largest_move_of_a_slab_atom_but_H_ang": 0.15, "bader_charge_e": 4.13, "atoms'_Hirshfeld_moments_muB": [0.0, 0.2, 0.0, 0.0], "moment_of_the_cell_muB": 1.4, "work_function_eV": 4.62, "binding_within_the_cluster_lifted_off_and_frozen_eV": 6.08, "binding_of_that_frozen_cluster_to_the_slab_eV": 12.81, "distance_to_its_periodic_image_ang": 7.9, "atoms_from_its_middle_ang": ["Al -1.59 0.92 -0.46", "Al 0.00 0.00 1.38", "Al 0.00 -1.84 -0.46", "Al 1.59 0.92 -0.46"], "nearest_slab_atoms_ang": ["Pt 2.85 1.64 -2.32", "Pt -2.85 1.64 -2.32", "Pt 0.00 -3.29 -2.32", "Pt 1.43 -0.83 -2.25", "Pt 0.00 1.65 -2.25", "Pt -1.44 -0.83 -2.25"]}, "reacted": {"shape": "three-dimensional", "distances_between_neighbours_ang": [2.77, 2.8, 3.03], "each_atom's_nearest_in_the_slab_ang": ["Pt 2.40, Pt 2.40, Pt 2.46", "Pt 2.35, Pt 2.52, Pt 2.59, Pt 2.61, Pt 2.62, Pt 2.64", "Pt 2.37, Pt 2.41, Pt 2.53", "Pt 2.38, Pt 2.46, Pt 2.49"], "heights_over_the_clean_slab's_highest_atom_but_H_ang": [1.86, -0.18, 1.87, 2.1], "slab_bonds_parted": {"Pt–Pt": 6}, "largest_move_of_a_slab_atom_but_H_ang": 2.11, "bader_charge_e": 6.65, "atoms'_Hirshfeld_moments_muB": [0.0, 0.0, 0.0, 0.0], "moment_of_the_cell_muB": 0.0, "work_function_eV": 4.79, "distance_to_its_periodic_image_ang": 6.9, "atoms_from_its_middle_ang": ["Al -1.54 -1.91 0.45", "Al -1.60 1.19 -1.59", "Al 2.95 0.44 0.46", "Al 0.19 0.28 0.68"], "nearest_slab_atoms_ang": ["Pt -1.00 2.32 0.38", "Pt 4.17 1.38 -1.33", "Pt -1.42 -3.54 -1.30", "Pt -2.90 -1.06 -1.34", "Pt 2.73 -1.15 -1.34", "Pt -0.05 -1.10 -1.33", "Pt 1.33 1.39 -1.23", "Pt -2.85 0.50 -3.67", "Pt -0.08 0.53 -3.59", "Pt -4.21 1.34 -1.41", "Pt -1.45 2.88 -3.61", "Pt -2.79 3.70 -1.33", "Pt 0.01 3.88 -1.42"]}}, "lone_adatom": {"binding_against_the_free_atom_eV": {"r²SCAN+rVV10": 5.28, "RPBE": 4.42, "PBEsol": 5.18}, "in_r²SCAN+rVV10": {"each_atom's_nearest_in_the_slab_ang": ["Pt 2.39, Pt 2.39, Pt 2.39"], "heights_over_the_clean_slab's_highest_atom_but_H_ang": [1.77], "largest_move_of_a_slab_atom_but_H_ang": 0.11, "bader_charge_e": 1.56, "atoms'_Hirshfeld_moments_muB": [0.0], "moment_of_the_cell_muB": 0.0, "work_function_eV": 5.27}}, "free_atom's_unpaired_electrons": {"r²SCAN+rVV10": 1.0, "RPBE": 1.0, "PBEsol": 1.0}, "bulk_metal_cohesive_energy_eV": {"r²SCAN+rVV10": 3.74, "RPBE": 3.16, "PBEsol": 3.81}, "clean_slab_in_r²SCAN+rVV10": {"work_function_eV": 5.83}, "other_runs": "Those of the lone adatom, the clean slab and the other references are in this pair's record of two atoms, and each smaller cluster's in its own.", "notes_on_the_results": {"doubts": ["With 4 Al a learned potential gave a lower structure that came too near its periodic image, such as an endless chain, so a larger cell may hold a lower and longer shape.", "With 4 Al a reacted structure lies lower in r²SCAN+rVV10, so the intact ones that the energies use are only metastable.", "The program questioned the state or energy of the lone adatom in r²SCAN+rVV10 (unconfirmed_nonmagnetic_state), the flat cluster of 3 in r²SCAN+rVV10 (unconfirmed_nonmagnetic_state), the flat cluster in r²SCAN+rVV10 (unconfirmed_nonmagnetic_state) and the clean slab in r²SCAN+rVV10 (unconfirmed_nonmagnetic_state)."]}, "run_times": ["search for a cluster's structures on the learned potential PET-MAD-S v1.6.0 (68 atoms): 612 s on 8 vCPUs (AMD EPYC).", "search for a cluster's structures on the learned potential PET-OMat-S v1.0.0 (68 atoms): 169 s on 8 vCPUs (Intel Xeon).", "r²SCAN+rVV10 points of a first look at a cluster (first steps chosen on PET-MAD-S v1.6.0, corrected to them), in the DFT code, 8 runs (68 atoms): 80 to 311 s each on 8 vCPUs (AMD EPYC, AMD EPYC 9755, Intel Xeon).", "r²SCAN+rVV10 points of a first look at a cluster (first steps chosen on PET-OMat-S v1.0.0, corrected to them), in the DFT code, 6 runs (68 atoms): 75 to 187 s each on 8 vCPUs (AMD EPYC, AMD EPYC 9755, Intel Xeon).", "r²SCAN+rVV10 points that relax a cluster (first steps chosen on PET-OMat-S v1.0.0, corrected to them), in the DFT code, 3 runs (68 atoms): 75 to 164 s each on 8 vCPUs (Intel Xeon).", "r²SCAN+rVV10 points that relax a cluster (first steps chosen on PET-MAD-S v1.6.0, corrected to them), in the DFT code (68 atoms): 175 s on 8 vCPUs (Intel Xeon).", "r²SCAN+rVV10 points that relax a cluster, with the search for lower states (first steps chosen on PET-MAD-S v1.6.0, corrected to them), in the DFT code, 3 runs (68 atoms): 2,578 to 9,049 s each on 16 vCPUs (Intel Xeon, Intel Xeon 6975P-C).", "r²SCAN+rVV10 points that relax a cluster, with the search for lower states (first steps chosen on PET-OMat-S v1.0.0, corrected to them), in the DFT code, 2 runs (68 atoms): 1,692 to 5,205 s each on 16 vCPUs (AMD EPYC, Intel Xeon).", "RPBE points that relax a cluster, with the search for lower states (first steps chosen on PET-MAD-S v1.6.0, corrected to them), in the DFT code (68 atoms): 353 s on 16 vCPUs (AMD EPYC).", "PBEsol points that relax a cluster, with the search for lower states (first steps chosen on PET-MAD-S v1.6.0, corrected to them), in the DFT code (68 atoms): 507 s on 16 vCPUs (Intel Xeon).", "r²SCAN+rVV10 single points of a cluster lifted off its slab, with the search for lower states, in the DFT code, 2 runs (4 atoms): 253 to 272 s each on 8 vCPUs (AMD EPYC 9755).", "RPBE points that relax a cluster, with the search for lower states (first steps chosen on PET-OMat-S v1.0.0, corrected to them), in the DFT code (68 atoms): 491 s on 16 vCPUs (Intel Xeon).", "PBEsol points that relax a cluster, with the search for lower states (first steps chosen on PET-OMat-S v1.0.0, corrected to them), in the DFT code (68 atoms): 713 s on 16 vCPUs (Intel Xeon)."]}